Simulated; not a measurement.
{"material": "Fd-3m Ca₂Ta₂O₇(100) on I4/mmm Ca₄P₂O(001)", "family": "junctions of semiconductors and insulators", "design": {"substrate": "Ca4P2O", "film": "Ca2Ta2O7", "fit": 1}, "method": "One abrupt interface between two stoichiometric slabs in vacuum, at 0 K, with the film strained to the substrate. Indices are on the axes of each space group's standard setting. Each crystal was relaxed beforehand in r²SCAN+rVV10 in VASP. The learned potential PET-MAD ranked its faces and endings, and with D3 chose the arrangement, and but for magnetic metals and some other magnets set the film's thinning and inner displacements and each slab's far face, which DFT holds as they are. r²SCAN+rVV10 in our DFT code (PAW, 480 eV, dipole correction) relaxed up to 6 Å on each side of the interface, and the same atoms of each slab alone, for up to three pairs of endings. The values are those of the pair with the highest work of separation less the cost of its two cuts, which is the potential's less what the bare slabs gain in DFT. Band edges are those of the unstrained bulk crystals in HSE06, plus any spin–orbit shift from r²SCAN in VASP, lined up by the atoms' potentials in each slab's middle, and followed to the interface along any field there.", "check_against_measurements": {"summary": "The valence offsets were compared with published measurements on 103 pairs, whatever face was measured, and the conduction offsets on 40, many of them derived from measured gaps. They were 0.91 and 0.93 eV off (root mean square). Half of the valence offsets were within 0.38 eV, but 19 missed by over 1 eV, and the worst by 3.9 eV. Sorted afterwards, those with a face that is said to be made neutral by a partly filled plane, or with a warning of a field, did no better than predicting no change, and those with a gap of over 6 eV were about 1.2 eV off. The work and the dipole are unchecked. About a fifth of the library was added after this comparison: most of its magnets, ordered alloys and semimetals, every crystal of over 24 atoms, and those with Pr, Nd or a noble gas.", "properties": {"valence offset": {"bar": "missed, with a mean error in a change of 0.92 eV, against a bar of 0.35 and 1.76 for predicting no change", "least_change_taken_as_resolved": "0.95 eV"}, "conduction offset": {"bar": "missed, with a mean error in a change of 0.70 eV, against a bar of 0.35 and 1.42 for predicting no change", "least_change_taken_as_resolved": "0.95 eV"}}}, "known_limit": "Our DFT code often warns that a k-mesh, which is shifted off Γ, lacks the crystal's symmetry. For 107 bulk crystals with that warning, the HSE06 gaps were within 0.1 eV of VASP's. Its effect on the slabs is untested.", "warnings": ["Nothing tests how far the two crystals would react in time, or whether this interface could be grown. Other faces, endings or oxygen contents can give very different values."], "caution": "Some of these results are doubtful; see the notes after them.", "substrate": {"formula": "Ca4P2O", "space_group": "I4/mmm", "lattice_lengths_A": [4.483, 4.483, 15.008], "face": "(001)", "cells_in_the_ending": 1, "outer_planes_before_relaxing": "Ca, P at 0.6 Å, Ca₂O at 2.6 Å", "on_the_relaxed_bare_face": "each element's outermost atom lies at a depth of 0.0 Å for Ca, 0.4 Å for P and 2.5 Å for O", "hse06_gap_eV": 2.04, "r2scan_rvv10_gap_without_spin_orbit_coupling_eV": 1.58, "spin_orbit_coupling_included": false, "bare_ionisation_energy_eV": 3.95, "bare_electron_affinity_eV": 1.91}, "film": {"formula": "Ca2Ta2O7", "space_group": "Fd-3m", "lattice_lengths_A": [10.412, 10.412, 10.412], "face": "(100)", "cells_in_the_ending": 1, "outer_planes_before_relaxing": "O, CaTa at 1.3 Å, O at 2.0 Å, O₄ at 2.6 Å (the cut goes through a plane of O₅, and leaves it partly filled, with O)", "on_the_relaxed_bare_face": "each element's outermost atom lies at a depth of 0.0 Å for O, 1.5 Å for Ca and 1.7 Å for Ta", "note": "The lattice lengths are the unstrained crystal's, and the bare levels the strained film's.", "hse06_gap_eV": 3.71, "r2scan_rvv10_gap_without_spin_orbit_coupling_eV": 2.78, "spin_orbit_coupling_included": true, "bare_ionisation_energy_eV": 6.5, "bare_electron_affinity_eV": 2.79}, "fit": "2 cells of Ca₂Ta₂O₇(100) on 5 of Ca₄P₂O(001), with [010] along [2-10], in 100.5 Å² and 259 atoms; the film is strained by −3.7% and −3.7% in the plane and +2.8% along its normal", "values": {"valence_offset_eV": -2.13, "conduction_offset_eV": -0.46, "work_of_separation_J_per_m2": 1.54, "shortest_distance_across_A": 2.21, "interface_dipole_eV": 0.42, "alignment": "staggered (type II), with the lower conduction edge in Ca₂Ta₂O₇ and the higher valence edge in Ca₄P₂O"}, "standard_errors": {}, "definitions": {"valence_offset_eV": "The film's valence edge less the substrate's.", "conduction_offset_eV": "The film's conduction edge less the substrate's.", "work_of_separation_J_per_m2": "The energy to part the interface into two relaxed slabs, with the film still strained.", "shortest_distance_across_A": "The shortest distance between an atom of the substrate and one of the film.", "interface_dipole_eV": "How far joining raises the film's levels against the substrate's, from where a common vacuum level puts them."}, "search": ["the learned potential PET-MAD, with D3's dispersion, relaxed 32 placings, and has a work of separation of 1.60 J/m² for this one", "Ca₄P₂O ends, before relaxing and in one cell of its face, in Ca, P at 0.6 Å, Ca₂O at 2.6 Å", "Ca₂Ta₂O₇ ends, before relaxing and in one cell of its face, in O, CaTa at 1.3 Å, O at 2.0 Å, O₄ at 2.6 Å (the cut goes through a plane of O₅, and leaves it partly filled, with O)"], "other_endings": [], "bonding": "shortest distance across 2.21 Å (O–Ca, the film's atom first); contacts within 1.17 times their covalent radii and 0.7 Å of both atoms' shortest: O–Ca 11.9 per nm² at 2.21–2.54 Å, Ta–P 3.0 per nm² at 2.41–2.43 Å, Ca–P 3.0 per nm² at 2.69–2.99 Å", "structure": {"cell_A": [[4.483, 8.966, 0.0], [-8.966, 4.483, 0.0], [0.0, 0.0, 56.0]], "symbols": "Ca P Ca Ca O P Ca Ca P Ca Ca O P Ca Ca P Ca Ca O P Ca Ca P Ca Ca O P Ca Ca P Ca Ca O P Ca Ca P Ca Ca O P Ca Ca P Ca Ca O P Ca Ca P Ca Ca O P Ca Ca P Ca Ca O P Ca Ca P Ca Ca O P Ca Ca P Ca Ca O P Ca Ca P Ca Ca O P Ca Ca P Ca Ca O P Ca Ca P Ca Ca O P Ca Ca P Ca Ca O P Ca O Ca Ta O O O O O O Ca Ca Ta Ta O O O O O O O Ca Ca Ta Ta O O O O O O O Ca Ca Ta Ta O O O O O O O Ca Ca Ta Ta O O O O O O O Ca Ca Ta Ta O O O O O O O Ca Ca Ta Ta O O O O O O Ca Ta O O Ca Ta O O O O O O Ca Ca Ta Ta O O O O O O O Ca Ca Ta Ta O O O O O O O Ca Ca Ta Ta O O O O O O O Ca Ca Ta Ta O O O O O O O Ca Ca Ta Ta O O O O O O O Ca Ca Ta Ta O O O O O O Ca Ta O", "substrate_atoms": 105, "positions_from_the_learned_potential_A": [[-4.48, 4.49, 7.24], [-2.25, 6.72, 7.69], [-2.24, 4.48, 9.75], [-4.49, 6.72, 9.75], [-4.48, 4.48, 9.71], [-2.24, 6.72, 11.81], [-0.0, 8.97, 12.37], [-2.24, 6.72, 14.67], [-4.48, 4.48, 15.23], [-4.48, 6.72, 17.27], [-2.24, 4.48, 17.27], [-2.24, 6.72, 17.27], [-4.48, 4.48, 19.31], [-2.24, 6.72, 19.87], [-4.48, 4.48, 22.17], [-2.24, 6.72, 22.73], [-2.21, 4.56, 24.71], [-4.45, 6.71, 24.75], [-4.52, 4.45, 24.74], [-2.42, 6.77, 26.83], [-1.39, 8.96, 28.44], [-4.48, 8.97, 7.24], [-2.25, 11.21, 7.69], [-2.24, 8.96, 9.75], [-4.49, 11.21, 9.75], [-4.48, 8.96, 9.71], [-2.24, 11.21, 11.81], [-4.48, 4.48, 12.37], [-2.24, 11.21, 14.67], [-4.48, 8.97, 15.23], [-4.48, 11.21, 17.27], [-2.24, 8.97, 17.27], [-2.24, 11.21, 17.27], [-4.48, 8.97, 19.31], [-2.24, 11.21, 19.87], [-4.48, 8.97, 22.17], [-2.24, 11.21, 22.73], [-2.13, 9.01, 24.67], [-4.6, 11.31, 24.6], [-4.45, 9.0, 24.68], [-2.22, 11.23, 26.75], [-4.58, 4.04, 27.14], [0.0, 0.01, 7.24], [-6.73, 6.72, 7.69], [-6.73, 4.48, 9.75], [-0.0, 2.24, 9.75], [4.48, 8.96, 9.71], [-6.72, 6.72, 11.81], [-4.48, 8.97, 12.37], [-6.72, 6.72, 14.67], [0.0, 0.0, 15.23], [0.0, 2.24, 17.27], [-6.72, 4.48, 17.27], [-6.72, 6.72, 17.27], [0.0, 0.0, 19.31], [-6.72, 6.72, 19.87], [-8.97, 4.48, 22.17], [-6.72, 6.72, 22.73], [-6.8, 4.45, 24.78], [-0.18, 2.25, 24.79], [4.38, 9.01, 24.73], [-6.09, 6.57, 27.16], [-4.28, 9.37, 26.93], [0.0, 4.49, 7.24], [2.24, 6.72, 7.69], [2.24, 4.48, 9.75], [-0.0, 6.72, 9.75], [-0.0, 4.48, 9.71], [2.24, 6.72, 11.81], [4.48, 8.97, 12.37], [2.24, 6.72, 14.67], [0.0, 4.48, 15.23], [0.0, 6.72, 17.27], [-6.72, 8.97, 17.27], [2.24, 6.72, 17.27], [0.0, 4.48, 19.31], [2.24, 6.72, 19.87], [0.0, 4.48, 22.17], [2.24, 6.72, 22.73], [-6.76, 8.87, 24.69], [0.07, 6.7, 24.87], [0.02, 4.48, 24.43], [2.16, 6.11, 26.91], [-7.72, 4.58, 28.61], [0.0, 8.97, 7.24], [-2.25, 2.24, 7.69], [2.24, 8.96, 9.75], [-0.0, 11.21, 9.75], [-0.0, 8.96, 9.71], [-2.24, 2.24, 11.81], [-0.0, 4.48, 12.37], [-2.24, 2.24, 14.67], [0.0, 8.97, 15.23], [-4.48, 2.24, 17.27], [2.24, 8.97, 17.27], [-2.24, 2.24, 17.27], [0.0, 8.97, 19.31], [-2.24, 2.24, 19.87], [0.0, 8.97, 22.17], [-2.24, 2.24, 22.73], [2.16, 8.96, 25.87], [0.14, 11.13, 24.66], [0.12, 8.91, 24.65], [-2.17, 2.69, 26.76], [-1.19, 4.7, 28.74], [-3.26, 11.6, 48.76], [-5.79, 3.19, 47.46], [-2.18, 4.59, 47.4], [-3.25, 5.98, 47.03], [-5.99, 4.76, 46.15], [-3.14, 11.45, 46.06], [-3.19, 3.02, 46.79], [-0.19, 1.81, 46.1], [-0.62, 10.64, 45.71], [-4.53, 5.88, 45.02], [-7.84, 4.62, 44.96], [-2.31, 9.93, 45.01], [-3.54, 2.47, 44.93], [-1.82, 2.92, 44.17], [-2.85, 6.29, 43.63], [-4.25, 3.7, 43.76], [0.74, 2.24, 43.55], [-5.63, 7.65, 43.79], [-2.33, 11.57, 43.55], [-6.18, 5.2, 43.05], [-3.37, 7.96, 42.28], [-2.27, 4.61, 42.32], [-5.72, 3.47, 42.32], [-6.75, 6.86, 42.28], [-0.58, 10.78, 41.53], [-1.7, 2.94, 40.97], [-2.57, 12.4, 40.96], [-5.31, 6.93, 40.96], [-7.93, 6.05, 40.97], [-4.43, 4.31, 40.97], [-2.82, 6.3, 40.4], [-2.26, 10.23, 39.63], [-3.38, 2.38, 39.63], [-4.5, 5.74, 39.63], [-7.86, 4.62, 39.63], [-6.18, 5.19, 38.86], [-0.58, 10.79, 38.29], [0.3, 1.33, 38.29], [-3.69, 4.56, 38.29], [-3.31, 12.16, 38.29], [-4.56, 7.17, 38.29], [-1.7, 2.94, 37.72], [-5.62, 3.5, 36.95], [-6.74, 6.86, 36.95], [-3.38, 7.98, 36.95], [-2.26, 4.62, 36.95], [-2.82, 6.3, 36.19], [-6.18, 5.18, 35.62], [-4.81, 7.92, 35.61], [-3.07, 11.42, 35.61], [-3.44, 3.81, 35.62], [0.05, 2.07, 35.62], [-0.58, 10.79, 35.05], [-4.52, 5.73, 34.32], [-7.88, 4.66, 34.37], [-2.24, 10.18, 34.31], [-3.36, 2.33, 34.27], [-1.67, 2.91, 33.52], [-2.81, 6.32, 33.01], [-4.06, 3.55, 32.8], [0.83, 2.22, 33.05], [-5.56, 7.63, 32.96], [-2.38, 11.49, 32.6], [-6.05, 5.06, 32.49], [-3.36, 7.92, 31.79], [-2.21, 4.58, 31.82], [-5.53, 3.37, 31.57], [-6.81, 6.58, 31.57], [-0.2, 10.75, 30.8], [-1.62, 3.09, 30.28], [-5.38, 6.94, 30.28], [-8.04, 5.66, 30.55], [-5.87, 3.99, 29.86], [-3.05, 5.63, 29.8], [-6.46, 8.74, 29.13], [-4.07, 6.77, 28.74], [-3.88, 8.62, 29.02], [-1.02, 4.87, 48.76], [0.93, 5.43, 47.46], [-4.42, 11.32, 47.4], [3.48, 8.22, 47.03], [0.74, 7.0, 46.15], [-0.9, 4.72, 46.06], [-5.43, 9.74, 46.79], [-2.44, 8.53, 46.1], [1.62, 3.91, 45.71], [2.19, 8.12, 45.02], [-1.12, 6.86, 44.96], [-0.07, 3.2, 45.01], [-5.78, 9.2, 44.93], [-4.06, 9.64, 44.17], [3.88, 8.53, 43.63], [2.47, 5.94, 43.76], [-1.5, 8.96, 43.55], [1.1, 9.89, 43.79], [-0.09, 4.84, 43.55], [0.55, 7.44, 43.05], [-1.13, 1.24, 42.28], [-4.52, 11.33, 42.32], [1.0, 5.71, 42.32], [-0.02, 9.1, 42.28], [1.66, 4.06, 41.53], [-3.94, 9.67, 40.97], [-0.33, 5.68, 40.96], [1.41, 9.18, 40.96], [-1.2, 8.29, 40.97], [2.29, 6.55, 40.97], [3.91, 8.54, 40.4], [-0.02, 3.5, 39.63], [-5.62, 9.11, 39.63], [2.23, 7.99, 39.63], [-1.14, 6.86, 39.63], [0.54, 7.43, 38.86], [1.67, 4.06, 38.29], [-1.95, 8.05, 38.29], [3.04, 6.8, 38.29], [-1.07, 5.43, 38.29], [2.16, 9.41, 38.29], [-3.94, 9.66, 37.72], [1.1, 5.74, 36.95], [-0.01, 9.11, 36.95], [-1.14, 1.26, 36.95], [-4.5, 11.34, 36.95], [3.9, 8.54, 36.19], [0.54, 7.42, 35.62], [1.92, 10.16, 35.61], [-0.83, 4.69, 35.61], [-5.69, 10.53, 35.62], [-2.19, 8.8, 35.62], [1.67, 4.06, 35.05], [2.21, 7.95, 34.33], [-1.1, 6.84, 34.33], [0.01, 3.51, 34.28], [-5.63, 9.04, 34.25], [-3.92, 9.64, 33.46], [3.92, 8.54, 33.0], [2.58, 5.84, 32.95], [-1.38, 9.02, 33.07], [1.15, 9.86, 33.03], [-0.08, 4.88, 32.87], [0.5, 7.3, 32.53], [-1.08, 1.34, 31.78], [-4.6, 11.31, 31.89], [1.16, 5.73, 31.56], [-0.02, 8.92, 31.61], [1.5, 3.9, 31.05], [2.8, 6.24, 30.33], [1.64, 8.76, 30.57], [-1.4, 8.29, 30.54], [0.35, 6.1, 29.87], [3.53, 8.53, 28.64], [-2.87, 1.7, 29.21], [2.02, 7.54, 28.92], [0.8, 8.71, 28.05]], "relaxed_positions_A": [[-4.48, 4.49, 7.24], [-2.25, 6.72, 7.69], [-2.24, 4.48, 9.75], [-4.49, 6.72, 9.75], [-4.48, 4.48, 9.71], [-2.24, 6.72, 11.81], [0.0, 8.97, 12.37], [-2.24, 6.72, 14.67], [-4.48, 4.48, 15.23], [-4.48, 6.72, 17.27], [-2.24, 4.48, 17.27], [-2.24, 6.72, 17.27], [-4.48, 4.48, 19.31], [-2.24, 6.72, 19.87], [-4.48, 4.48, 22.17], [-2.24, 6.72, 22.73], [-2.26, 4.52, 24.71], [-4.44, 6.69, 24.71], [-4.51, 4.48, 24.46], [-2.34, 6.82, 26.81], [-1.49, 9.0, 28.51], [-4.48, 8.97, 7.24], [-2.25, 11.21, 7.69], [-2.24, 8.96, 9.75], [-4.49, 11.21, 9.75], [-4.48, 8.96, 9.71], [-2.24, 11.21, 11.81], [-4.48, 4.48, 12.37], [-2.24, 11.21, 14.67], [-4.48, 8.97, 15.23], [-4.48, 11.21, 17.27], [-2.24, 8.97, 17.27], [-2.24, 11.21, 17.27], [-4.48, 8.97, 19.31], [-2.24, 11.21, 19.87], [-4.48, 8.97, 22.17], [-2.24, 11.21, 22.73], [-2.14, 9.0, 24.63], [-4.49, 11.29, 24.55], [-4.46, 8.99, 24.68], [-2.3, 11.23, 26.75], [-4.69, 3.63, 28.06], [0.0, 0.01, 7.24], [-6.73, 6.72, 7.69], [-6.73, 4.48, 9.75], [-0.0, 2.24, 9.75], [4.48, 8.96, 9.71], [-6.72, 6.72, 11.81], [-4.48, 8.97, 12.37], [-6.72, 6.72, 14.67], [0.0, 0.0, 15.23], [0.0, 2.24, 17.27], [-6.72, 4.48, 17.27], [-6.72, 6.72, 17.27], [0.0, 0.0, 19.31], [-6.72, 6.72, 19.87], [-8.97, 4.48, 22.17], [-6.72, 6.72, 22.73], [-6.72, 4.47, 24.8], [-0.16, 2.27, 24.75], [4.44, 9.01, 24.62], [-6.0, 6.38, 27.21], [-4.31, 9.35, 26.93], [0.0, 4.49, 7.24], [2.24, 6.72, 7.69], [2.24, 4.48, 9.75], [-0.0, 6.72, 9.75], [-0.0, 4.48, 9.71], [2.24, 6.72, 11.81], [4.48, 8.97, 12.37], [2.24, 6.72, 14.67], [0.0, 4.48, 15.23], [0.0, 6.72, 17.27], [-6.72, 8.97, 17.27], [2.24, 6.72, 17.27], [0.0, 4.48, 19.31], [2.24, 6.72, 19.87], [0.0, 4.48, 22.17], [2.24, 6.72, 22.73], [-6.77, 8.92, 24.57], [0.01, 6.69, 24.86], [-0.01, 4.49, 24.44], [2.09, 5.98, 26.92], [-7.89, 4.47, 28.58], [0.0, 8.97, 7.24], [-2.25, 2.24, 7.69], [2.24, 8.96, 9.75], [-0.0, 11.21, 9.75], [-0.0, 8.96, 9.71], [-2.24, 2.24, 11.81], [0.0, 4.48, 12.37], [-2.24, 2.24, 14.67], [0.0, 8.97, 15.23], [-4.48, 2.24, 17.27], [2.24, 8.97, 17.27], [-2.24, 2.24, 17.27], [0.0, 8.97, 19.31], [-2.24, 2.24, 19.87], [0.0, 8.97, 22.17], [-2.24, 2.24, 22.73], [2.21, 8.97, 25.26], [0.06, 11.21, 24.74], [0.07, 8.93, 24.55], [-2.28, 2.59, 26.74], [-1.21, 4.55, 28.65], [-3.28, 11.5, 48.79], [-5.81, 3.09, 47.49], [-2.2, 4.49, 47.43], [-3.27, 5.87, 47.06], [-6.01, 4.66, 46.18], [-3.16, 11.35, 46.08], [-3.21, 2.92, 46.82], [-0.21, 1.71, 46.13], [-0.64, 10.54, 45.74], [-4.55, 5.77, 45.05], [-7.86, 4.52, 44.99], [-2.33, 9.82, 45.04], [-3.56, 2.37, 44.95], [-1.84, 2.82, 44.2], [-2.87, 6.19, 43.66], [-4.27, 3.59, 43.79], [0.72, 2.14, 43.58], [-5.65, 7.55, 43.82], [-2.35, 11.46, 43.57], [-6.2, 5.09, 43.07], [-3.39, 7.86, 42.31], [-2.3, 4.51, 42.35], [-5.74, 3.37, 42.35], [-6.77, 6.76, 42.31], [-0.6, 10.68, 41.56], [-1.72, 2.84, 41.0], [-2.59, 12.3, 40.99], [-5.33, 6.83, 40.99], [-7.95, 5.95, 41.0], [-4.45, 4.21, 41.0], [-2.84, 6.2, 40.43], [-2.28, 10.13, 39.66], [-3.4, 2.28, 39.66], [-4.52, 5.64, 39.66], [-7.88, 4.52, 39.66], [-6.2, 5.08, 38.89], [-0.6, 10.69, 38.32], [0.28, 1.23, 38.32], [-3.71, 4.45, 38.32], [-3.33, 12.05, 38.32], [-4.58, 7.07, 38.32], [-1.72, 2.84, 37.75], [-5.64, 3.4, 36.98], [-6.76, 6.76, 36.98], [-3.4, 7.88, 36.98], [-2.28, 4.52, 36.98], [-2.84, 6.2, 36.21], [-6.2, 5.08, 35.65], [-4.83, 7.82, 35.64], [-3.09, 11.32, 35.64], [-3.47, 3.71, 35.65], [0.03, 1.97, 35.65], [-0.6, 10.68, 35.08], [-4.54, 5.64, 34.31], [-7.9, 4.58, 34.41], [-2.25, 10.05, 34.33], [-3.39, 2.24, 34.29], [-1.7, 2.81, 33.55], [-2.84, 6.21, 32.95], [-4.09, 3.45, 32.85], [0.83, 2.12, 33.08], [-5.59, 7.51, 33.02], [-2.41, 11.36, 32.64], [-6.08, 4.94, 32.49], [-3.43, 7.86, 31.78], [-2.26, 4.44, 31.78], [-5.6, 3.25, 31.61], [-6.79, 6.49, 31.55], [-0.15, 10.7, 30.81], [-1.54, 2.98, 30.28], [-5.3, 6.83, 30.37], [-8.05, 5.62, 30.53], [-6.14, 3.73, 29.91], [-3.35, 5.13, 29.45], [-6.37, 8.61, 29.18], [-4.01, 6.66, 28.57], [-3.94, 8.53, 29.02], [-1.04, 4.77, 48.79], [0.91, 5.33, 47.49], [-4.44, 11.22, 47.43], [3.46, 8.12, 47.06], [0.72, 6.9, 46.18], [-0.92, 4.62, 46.08], [-5.45, 9.64, 46.82], [-2.46, 8.43, 46.13], [1.6, 3.81, 45.74], [2.17, 8.02, 45.05], [-1.14, 6.76, 44.99], [-0.09, 3.1, 45.04], [-5.8, 9.1, 44.95], [-4.08, 9.54, 44.2], [3.86, 8.43, 43.66], [2.45, 5.84, 43.79], [-1.52, 8.86, 43.58], [1.08, 9.79, 43.82], [-0.11, 4.74, 43.57], [0.53, 7.34, 43.07], [-1.15, 1.14, 42.31], [-4.54, 11.23, 42.35], [0.98, 5.61, 42.35], [-0.04, 9.0, 42.31], [1.64, 3.96, 41.56], [-3.96, 9.56, 41.0], [-0.35, 5.58, 40.99], [1.39, 9.07, 40.99], [-1.22, 8.19, 41.0], [2.27, 6.45, 41.0], [3.89, 8.44, 40.43], [-0.04, 3.4, 39.66], [-5.64, 9.0, 39.66], [2.21, 7.88, 39.66], [-1.16, 6.76, 39.66], [0.52, 7.33, 38.89], [1.65, 3.96, 38.32], [-1.97, 7.95, 38.32], [3.02, 6.7, 38.32], [-1.09, 5.33, 38.32], [2.14, 9.31, 38.32], [-3.96, 9.56, 37.75], [1.08, 5.64, 36.98], [-0.04, 9.0, 36.98], [-1.16, 1.16, 36.98], [-4.52, 11.24, 36.98], [3.88, 8.44, 36.21], [0.52, 7.32, 35.65], [1.9, 10.06, 35.64], [-0.85, 4.59, 35.64], [-5.71, 10.43, 35.65], [-2.21, 8.69, 35.65], [1.65, 3.96, 35.08], [2.17, 7.86, 34.34], [-1.12, 6.73, 34.31], [0.0, 3.4, 34.27], [-5.66, 8.95, 34.26], [-3.94, 9.54, 33.49], [3.92, 8.43, 33.04], [2.55, 5.74, 32.98], [-1.38, 8.91, 33.11], [1.14, 9.75, 33.07], [-0.12, 4.77, 32.88], [0.45, 7.18, 32.54], [-1.07, 1.25, 31.85], [-4.64, 11.24, 31.88], [1.13, 5.64, 31.56], [0.0, 8.85, 31.6], [1.5, 3.81, 31.07], [2.74, 6.12, 30.36], [1.65, 8.61, 30.67], [-1.44, 8.26, 30.59], [0.28, 6.02, 29.89], [3.4, 8.42, 28.72], [-2.45, 1.37, 29.13], [1.89, 7.36, 28.89], [0.67, 8.59, 28.24]], "largest_force_eV_per_A": 0.058}, "notes_on_the_results": {"warnings": ["In the slab of Ca₂Ta₂O₇, the elements' potentials have shifted from the bulk's by amounts that differ by 0.39 eV, and their mean places its edges.", "Ca₂Ta₂O₇'s bare levels, and so the dipole, are those of its partly filled plane, and may be far from a real surface's. So may the line-up, where the crystals hardly bond.", "The joined cell has rearranged, moving an atom of Ca in Ca₄P₂O by 1.9 Å and an atom of O in Ca₂Ta₂O₇ by 2.5 Å, and another search could end elsewhere.", "The crystals have begun to react or mix, and the values include that. These atoms have lost at least half of their shortest bonds to their own crystal, and are bonded to the other: 4 Ca of Ca₄P₂O (from O to O) and 1 O of Ca₂Ta₂O₇ (from Ta to Ca).", "Alone, the slab of Ca₂Ta₂O₇ has rearranged, moving an atom of O by 1.7 Å. Its bare levels are that slab's, and the work is measured against it."]}, "run_times": ["structure search with the learned potential PET-MAD and D3 (259 atoms): 1,146 s on 16 vCPUs (AMD EPYC).", "r²SCAN+rVV10 potentials and edges of a bulk crystal in our DFT code, 2 runs (7 to 22 atoms): 5 to 8 s each on 16 vCPUs (AMD EPYC).", "HSE06 band edges of a bulk crystal in our DFT code (7 atoms): 6 s on 16 vCPUs (AMD EPYC).", "HSE06 band edges of a bulk crystal in our DFT code (22 atoms): 15 s on 60 vCPUs (Intel Xeon).", "r²SCAN+rVV10 relaxation of a slab in our DFT code, 4 runs (105 to 259 atoms): 71 to 3,911 s each on 16 vCPUs (AMD EPYC, Intel Xeon).", "r²SCAN+rVV10 single point of a slab in our DFT code, 3 runs (105 to 259 atoms): 45 to 271 s each on 16 vCPUs (AMD EPYC)."]}